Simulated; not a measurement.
{"series": "O in conducting carbides, at vacancies", "what_changes": "the host", "about": "These values are gathered from the members' own records, and the series may have further members that aren't given here. A pair of members is compared in the methods that have both. The methods disagree on it if two put it in opposite orders, each by more than any stated margin, and it's otherwise too close to tell if one is within that margin. Signs are counted likewise. A percentage is null where the mean size is within the margin. Agreement between methods doesn't show that they're right.", "quantities": [{"quantity": "the static solution energy from the guest's element, with the removed atom going to its own pure element, in eV", "methods_and_checks": ["The guest's element is taken as O₂ gas. Calculated in VASP, in an ideal crystal, at r²SCAN's structures, which began from learned potentials' searches. The other methods are single points. We found no sound measurement for this sort of guest and host, so these values are unchecked."], "members": [{"member": "TiC (C site)", "r²SCAN": -4.49, "r²SCAN+rVV10": -4.6, "PBEsol": -4.38, "RPBE": -3.8}, {"member": "TiC (Ti site)", "note": "That vacancy isn't a plain one: when alone a host atom leaves its site, and with the guest a host atom leaves its site.", "r²SCAN": 1.37, "r²SCAN+rVV10": 1.39, "PBEsol": 0.96, "RPBE": 1.19}, {"member": "Ti₂AlC (Al site)", "r²SCAN": -1.53, "r²SCAN+rVV10": -1.55, "PBEsol": -1.38, "RPBE": -1.11}, {"member": "Ti₂AlC (C site)", "r²SCAN": -3.63, "r²SCAN+rVV10": -3.78, "PBEsol": -3.77, "RPBE": -3.0}, {"member": "Ti₂AlC (Ti site)", "note": "That vacancy isn't a plain one: when alone a host atom takes another element's site, and with the guest a host atom takes another element's site.", "r²SCAN": -0.18, "r²SCAN+rVV10": -0.18, "PBEsol": 0.0, "RPBE": 0.22}, {"member": "Ti₃SiC₂ (C site)", "note": "In the lowest interstitial at least one of the host's atoms has left its own site, which may take a high barrier. The values assume that such an atom stays near, though it may go off altogether and leave the guest with a vacancy. Its own record lists a doubt.", "r²SCAN": -3.48, "r²SCAN+rVV10": -3.61, "PBEsol": -3.65, "RPBE": -2.93}, {"member": "Ti₃SiC₂ (Si site)", "note": "In the lowest interstitial at least one of the host's atoms has left its own site, which may take a high barrier. The values assume that such an atom stays near, though it may go off altogether and leave the guest with a vacancy. Its own record lists a doubt.", "r²SCAN": -2.04, "r²SCAN+rVV10": -2.0, "PBEsol": -1.42, "RPBE": -1.42}, {"member": "Ti₃SiC₂ (Ti site)", "note": "In the lowest interstitial at least one of the host's atoms has left its own site, which may take a high barrier. The values assume that such an atom stays near, though it may go off altogether and leave the guest with a vacancy. Ti has 2 kinds of site, and its lowest vacancy found is on the Wyckoff site 4f with or without the guest. That vacancy isn't a plain one: when alone a host atom takes another element's site, and with the guest a host atom takes another element's site. Its own record lists a doubt.", "r²SCAN": 0.8, "r²SCAN+rVV10": 0.81, "PBEsol": 1.11, "RPBE": 1.19}, {"member": "VC (C site)", "note": "Its own record lists a doubt.", "r²SCAN": -3.39, "r²SCAN+rVV10": -3.48, "PBEsol": -3.2, "RPBE": -2.77}, {"member": "VC (V site)", "note": "That vacancy isn't a plain one: when alone a host atom leaves its site, and with the guest a host atom leaves its site. Its own record lists a doubt.", "r²SCAN": 1.06, "r²SCAN+rVV10": 1.08, "PBEsol": 0.87, "RPBE": 1.03}, {"member": "V₂AlC (Al site)", "r²SCAN": -0.7, "r²SCAN+rVV10": -0.72, "PBEsol": -0.62, "RPBE": -0.35}, {"member": "V₂AlC (C site)", "r²SCAN": -1.95, "r²SCAN+rVV10": -2.08, "PBEsol": -2.03, "RPBE": -1.37}, {"member": "V₂AlC (V site)", "r²SCAN": 0.03, "r²SCAN+rVV10": 0.04, "PBEsol": 0.42, "RPBE": 0.44}, {"member": "ZrC (C site)", "r²SCAN": -4.71, "r²SCAN+rVV10": -4.82, "PBEsol": -4.56, "RPBE": -3.98}, {"member": "ZrC (Zr site)", "note": "That vacancy isn't a plain one: when alone a host atom leaves its site, and with the guest a host atom leaves its site.", "r²SCAN": 2.31, "r²SCAN+rVV10": 2.43, "PBEsol": 2.35, "RPBE": 2.26}, {"member": "NbC (C site)", "note": "Its own record lists a doubt.", "r²SCAN": -3.03, "r²SCAN+rVV10": -3.11, "PBEsol": -2.77, "RPBE": -2.31}, {"member": "NbC (Nb site)", "note": "That vacancy isn't a plain one: with the guest a host atom leaves its site. Its own record lists a doubt.", "r²SCAN": 2.14, "r²SCAN+rVV10": 2.18, "PBEsol": 2.37, "RPBE": 2.4}, {"member": "Mo₂C (C site)", "note": "This crystal has empty places, and in the lowest interstitial at least one of its atoms has left its own site, which may take a high barrier. The values assume that such an atom stays near, though it may go off altogether and leave the guest with a vacancy. By the quicker settings, the guest in the undisturbed crystal lies about 0.1 eV higher, and would have a higher solution energy, a stronger binding to vacancies and perhaps a lower barrier, by up to that much. Its own record lists a doubt.", "r²SCAN": -0.78, "r²SCAN+rVV10": -0.88, "PBEsol": -0.75, "RPBE": -0.16}, {"member": "Mo₂C (Mo site)", "note": "This crystal has empty places, and in the lowest interstitial at least one of its atoms has left its own site, which may take a high barrier. The values assume that such an atom stays near, though it may go off altogether and leave the guest with a vacancy. By the quicker settings, the guest in the undisturbed crystal lies about 0.1 eV higher, and would have a higher solution energy, a stronger binding to vacancies and perhaps a lower barrier, by up to that much. Its own record lists a doubt.", "r²SCAN": 0.87, "r²SCAN+rVV10": 0.91, "PBEsol": 1.29, "RPBE": 1.45}, {"member": "HfC (C site)", "r²SCAN": -4.4, "r²SCAN+rVV10": -4.51, "PBEsol": -4.28, "RPBE": -3.69}, {"member": "HfC (Hf site)", "note": "That vacancy isn't a plain one: when alone a host atom leaves its site, and with the guest a host atom leaves its site.", "r²SCAN": 3.24, "r²SCAN+rVV10": 3.34, "PBEsol": 3.41, "RPBE": 3.26}, {"member": "TaC (C site)", "r²SCAN": -2.46, "r²SCAN+rVV10": -2.54, "PBEsol": -2.33, "RPBE": -1.82}, {"member": "TaC (Ta site)", "note": "That vacancy isn't a plain one: with the guest a host atom leaves its site.", "r²SCAN": 2.54, "r²SCAN+rVV10": 2.57, "PBEsol": 2.69, "RPBE": 2.81}, {"member": "Ta₂C (C site)", "r²SCAN": -1.14, "r²SCAN+rVV10": -1.26, "PBEsol": -1.48, "RPBE": -0.74}, {"member": "Ta₂C (Ta site)", "note": "That vacancy isn't a plain one: with the guest a host atom leaves its site.", "r²SCAN": 1.68, "r²SCAN+rVV10": 1.72, "PBEsol": 1.7, "RPBE": 2.0}, {"member": "WC (C site)", "r²SCAN": -2.11, "r²SCAN+rVV10": -2.23, "PBEsol": -1.92, "RPBE": -1.35}, {"member": "WC (W site)", "note": "That vacancy isn't a plain one: with the guest a host atom leaves its site.", "r²SCAN": 4.16, "r²SCAN+rVV10": 4.2, "PBEsol": 4.36, "RPBE": 4.49}, {"member": "W₂C (C site)", "note": "C has 2 kinds of site, and its lowest vacancy found is on the Wyckoff site 2d alone, and on the site 1a with the guest, so the binding energy includes that move.", "r²SCAN": -1.11, "r²SCAN+rVV10": -1.2, "PBEsol": -0.95, "RPBE": -0.47}, {"member": "W₂C (W site)", "r²SCAN": -0.46, "r²SCAN+rVV10": -0.43, "PBEsol": 0.1, "RPBE": 0.14}], "agreement": {"margin": 0.03, "all methods": {"on_each_member's_sign": {"agree": 26, "disagree": 2, "too_close_to_tell": 1}, "on_each_pair's_order": {"agree": 393, "disagree": 12, "too_close_to_tell": 1}}, "r²SCAN+rVV10 against r²SCAN": {"on_each_member's_sign": {"agree": 28, "disagree": 0, "too_close_to_tell": 1}, "on_each_pair's_order": {"agree": 404, "disagree": 1, "too_close_to_tell": 1}, "mean_difference": -0.0317, "mean_absolute_difference_as_percent_of_the_mean_size": 3.2, "mean_absolute_difference_in_changes_between_members_as_percent_of_their_mean_size": 3.1}, "PBEsol against r²SCAN": {"on_each_member's_sign": {"agree": 26, "disagree": 1, "too_close_to_tell": 2}, "on_each_pair's_order": {"agree": 395, "disagree": 9, "too_close_to_tell": 2}, "mean_difference": 0.122, "mean_absolute_difference_as_percent_of_the_mean_size": 10.0, "mean_absolute_difference_in_changes_between_members_as_percent_of_their_mean_size": 8.9}, "RPBE against r²SCAN": {"on_each_member's_sign": {"agree": 26, "disagree": 2, "too_close_to_tell": 1}, "on_each_pair's_order": {"agree": 397, "disagree": 6, "too_close_to_tell": 3}, "mean_difference": 0.448, "mean_absolute_difference_as_percent_of_the_mean_size": 21.9, "mean_absolute_difference_in_changes_between_members_as_percent_of_their_mean_size": 9.8}}}, {"quantity": "the static binding energy of an interstitial guest to the vacancy, positive where they attract, in eV", "methods_and_checks": ["Calculated in VASP, in an ideal crystal, at r²SCAN's structures, which began from learned potentials' searches. The other methods are single points. We found no sound measurement for this sort of guest and host, so these values are unchecked."], "members": [{"member": "TiC (C site)", "r²SCAN": 4.19, "r²SCAN+rVV10": 4.32, "PBEsol": 3.77, "RPBE": 3.56}, {"member": "TiC (Ti site)", "note": "That vacancy isn't a plain one: when alone a host atom leaves its site, and with the guest a host atom leaves its site.", "r²SCAN": 3.98, "r²SCAN+rVV10": 4.1, "PBEsol": 3.55, "RPBE": 3.37}, {"member": "Ti₂AlC (Al site)", "r²SCAN": 0.55, "r²SCAN+rVV10": 0.54, "PBEsol": 0.5, "RPBE": 0.58}, {"member": "Ti₂AlC (C site)", "r²SCAN": 2.97, "r²SCAN+rVV10": 3.01, "PBEsol": 3.04, "RPBE": 2.71}, {"member": "Ti₂AlC (Ti site)", "note": "That vacancy isn't a plain one: when alone a host atom takes another element's site, and with the guest a host atom takes another element's site.", "r²SCAN": 0.68, "r²SCAN+rVV10": 0.68, "PBEsol": 0.61, "RPBE": 0.69}, {"member": "Ti₃SiC₂ (C site)", "note": "In the lowest interstitial at least one of the host's atoms has left its own site, which may take a high barrier. The values assume that such an atom stays near, though it may go off altogether and leave the guest with a vacancy. Its own record lists a doubt.", "r²SCAN": 3.43, "r²SCAN+rVV10": 3.53, "PBEsol": 3.39, "RPBE": 3.07}, {"member": "Ti₃SiC₂ (Si site)", "note": "In the lowest interstitial at least one of the host's atoms has left its own site, which may take a high barrier. The values assume that such an atom stays near, though it may go off altogether and leave the guest with a vacancy. Its own record lists a doubt.", "r²SCAN": 1.3, "r²SCAN+rVV10": 1.35, "PBEsol": 1.18, "RPBE": 1.23}, {"member": "Ti₃SiC₂ (Ti site)", "note": "In the lowest interstitial at least one of the host's atoms has left its own site, which may take a high barrier. The values assume that such an atom stays near, though it may go off altogether and leave the guest with a vacancy. Ti has 2 kinds of site, and its lowest vacancy found is on the Wyckoff site 4f with or without the guest. That vacancy isn't a plain one: when alone a host atom takes another element's site, and with the guest a host atom takes another element's site. Its own record lists a doubt.", "r²SCAN": 1.38, "r²SCAN+rVV10": 1.44, "PBEsol": 1.31, "RPBE": 1.34}, {"member": "VC (C site)", "note": "Its own record lists a doubt.", "r²SCAN": 3.07, "r²SCAN+rVV10": 3.21, "PBEsol": 2.85, "RPBE": 2.57}, {"member": "VC (V site)", "note": "That vacancy isn't a plain one: when alone a host atom leaves its site, and with the guest a host atom leaves its site. Its own record lists a doubt.", "r²SCAN": 3.68, "r²SCAN+rVV10": 3.84, "PBEsol": 3.54, "RPBE": 3.15}, {"member": "V₂AlC (Al site)", "r²SCAN": 0.39, "r²SCAN+rVV10": 0.4, "PBEsol": 0.42, "RPBE": 0.44}, {"member": "V₂AlC (C site)", "r²SCAN": 1.3, "r²SCAN+rVV10": 1.34, "PBEsol": 1.5, "RPBE": 1.15}, {"member": "V₂AlC (V site)", "r²SCAN": 0.4, "r²SCAN+rVV10": 0.38, "PBEsol": 0.38, "RPBE": 0.48}, {"member": "ZrC (C site)", "r²SCAN": 4.51, "r²SCAN+rVV10": 4.66, "PBEsol": 4.47, "RPBE": 4.12}, {"member": "ZrC (Zr site)", "note": "That vacancy isn't a plain one: when alone a host atom leaves its site, and with the guest a host atom leaves its site.", "r²SCAN": 4.42, "r²SCAN+rVV10": 4.56, "PBEsol": 4.34, "RPBE": 4.06}, {"member": "NbC (C site)", "note": "Its own record lists a doubt.", "r²SCAN": 4.55, "r²SCAN+rVV10": 4.65, "PBEsol": 4.34, "RPBE": 4.17}, {"member": "NbC (Nb site)", "note": "That vacancy isn't a plain one: with the guest a host atom leaves its site. Its own record lists a doubt.", "r²SCAN": 3.7, "r²SCAN+rVV10": 3.81, "PBEsol": 4.15, "RPBE": 3.77}, {"member": "Mo₂C (C site)", "note": "This crystal has empty places, and in the lowest interstitial at least one of its atoms has left its own site, which may take a high barrier. The values assume that such an atom stays near, though it may go off altogether and leave the guest with a vacancy. By the quicker settings, the guest in the undisturbed crystal lies about 0.1 eV higher, and would have a higher solution energy, a stronger binding to vacancies and perhaps a lower barrier, by up to that much. Its own record lists a doubt.", "r²SCAN": 1.32, "r²SCAN+rVV10": 1.36, "PBEsol": 1.45, "RPBE": 1.26}, {"member": "Mo₂C (Mo site)", "note": "This crystal has empty places, and in the lowest interstitial at least one of its atoms has left its own site, which may take a high barrier. The values assume that such an atom stays near, though it may go off altogether and leave the guest with a vacancy. By the quicker settings, the guest in the undisturbed crystal lies about 0.1 eV higher, and would have a higher solution energy, a stronger binding to vacancies and perhaps a lower barrier, by up to that much. Its own record lists a doubt.", "r²SCAN": 1.16, "r²SCAN+rVV10": 1.21, "PBEsol": 1.24, "RPBE": 1.12}, {"member": "HfC (C site)", "r²SCAN": 5.54, "r²SCAN+rVV10": 5.68, "PBEsol": 5.15, "RPBE": 5.01}, {"member": "HfC (Hf site)", "note": "That vacancy isn't a plain one: when alone a host atom leaves its site, and with the guest a host atom leaves its site.", "r²SCAN": 5.63, "r²SCAN+rVV10": 5.76, "PBEsol": 5.24, "RPBE": 5.14}, {"member": "TaC (C site)", "r²SCAN": 5.0, "r²SCAN+rVV10": 5.06, "PBEsol": 4.86, "RPBE": 4.69}, {"member": "TaC (Ta site)", "note": "That vacancy isn't a plain one: with the guest a host atom leaves its site.", "r²SCAN": 2.81, "r²SCAN+rVV10": 2.91, "PBEsol": 3.58, "RPBE": 3.03}, {"member": "Ta₂C (C site)", "r²SCAN": 2.44, "r²SCAN+rVV10": 2.51, "PBEsol": 2.48, "RPBE": 2.37}, {"member": "Ta₂C (Ta site)", "note": "That vacancy isn't a plain one: with the guest a host atom leaves its site.", "r²SCAN": 1.43, "r²SCAN+rVV10": 1.48, "PBEsol": 1.54, "RPBE": 1.5}, {"member": "WC (C site)", "r²SCAN": 6.69, "r²SCAN+rVV10": 6.78, "PBEsol": 6.62, "RPBE": 6.2}, {"member": "WC (W site)", "note": "That vacancy isn't a plain one: with the guest a host atom leaves its site.", "r²SCAN": 4.29, "r²SCAN+rVV10": 4.36, "PBEsol": 4.44, "RPBE": 4.03}, {"member": "W₂C (C site)", "note": "C has 2 kinds of site, and its lowest vacancy found is on the Wyckoff site 2d alone, and on the site 1a with the guest, so the binding energy includes that move.", "r²SCAN": 0.7, "r²SCAN+rVV10": 0.71, "PBEsol": 0.82, "RPBE": 0.74}, {"member": "W₂C (W site)", "r²SCAN": 1.34, "r²SCAN+rVV10": 1.38, "PBEsol": 1.47, "RPBE": 1.43}], "agreement": {"margin": 0.03, "all methods": {"on_each_member's_sign": {"agree": 29, "disagree": 0}, "on_each_pair's_order": {"agree": 378, "disagree": 17, "too_close_to_tell": 11}}, "r²SCAN+rVV10 against r²SCAN": {"on_each_member's_sign": {"agree": 29, "disagree": 0}, "on_each_pair's_order": {"agree": 397, "disagree": 0, "too_close_to_tell": 9}, "mean_difference": 0.0748, "mean_absolute_difference_as_percent_of_the_mean_size": 2.7, "mean_absolute_difference_in_changes_between_members_as_percent_of_their_mean_size": 2.9}, "PBEsol against r²SCAN": {"on_each_member's_sign": {"agree": 29, "disagree": 0}, "on_each_pair's_order": {"agree": 380, "disagree": 14, "too_close_to_tell": 12}, "mean_difference": -0.0214, "mean_absolute_difference_as_percent_of_the_mean_size": 6.3, "mean_absolute_difference_in_changes_between_members_as_percent_of_their_mean_size": 12.7}, "RPBE against r²SCAN": {"on_each_member's_sign": {"agree": 29, "disagree": 0}, "on_each_pair's_order": {"agree": 391, "disagree": 6, "too_close_to_tell": 9}, "mean_difference": -0.202, "mean_absolute_difference_as_percent_of_the_mean_size": 8.7, "mean_absolute_difference_in_changes_between_members_as_percent_of_their_mean_size": 13.9}}}]}